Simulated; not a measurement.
{"series": "Wet etching by HO₂⁻, as an oxidant, with 6 further water molecules: Si–H, with H or SiH₃ on the centre", "what_changes": "the number of SiH₃ groups on the centre", "about": "These values are gathered from the members' own records, and the series may have further members that aren't given here. A pair of members is compared in the methods that have both. The methods disagree on it if two put it in opposite orders, each by more than any stated margin, and it's otherwise too close to tell if one is within that margin. Signs are counted likewise. A percentage is null where the mean size is within the margin. Agreement between methods doesn't show that they're right.", "quantities": [{"quantity": "the free-energy barrier at 25 °C, in kJ/mol, as the largest rise from the separate reactants, their complex or an intermediate", "methods_and_checks": ["Each cluster is a free molecule, whose name gives the bond that breaks after a dash, or as atoms 1 and 2 of its SMILES, and one step's rate isn't a film's etch rate. The functionals' values are def2-TZVPD single points by PySCF 2.15.1, in SMD water unless another continuum is named, on B3LYP-D4's structures, which a learned potential proposed, and with B3LYP-D4's vibrations. Any CCSD(T) is Psi4 1.11's DLPNO, with MP2's correction to the basis limit and ωB97M-V's solvation. The separate reactants are the cluster alone, and the etchant with its waters, each at 1 mol/L but for water, which is pure. Every method's barrier is along the path whose top is the lowest found by ωB97M-V, though it may start from a minimum beside that path, and every method's highest free energy is on that same path, which needn't be the lowest by the other methods. These calculations missed their check against measurements. ωB97M-V's barriers are 13 kJ/mol (17%) off on average for molecules in water, and order 49 of 53 clearly different pairs rightly, but its differences are about as far off as the measured ones are large. Against films' etch rates it's 27 kJ/mol (30%) off for Si, Ge and their compounds, and 44 (54%) too low for metals' oxides. It orders only 24 of 35 clear pairs of films rightly, and wrongly makes nitride faster than silica in dilute HF, and Ge slower than Si in H₂O₂.", "In our oxidations by peroxides, ωB97M-V is on average 14 kJ/mol (about 12% of the barrier) above CCSD(T) at 100 highest saddles whose O–O is over 1.7 Å, by up to 49, but on average level with it at 292 shorter ones. So a barrier with a long O–O is probably too high, and its choice between two mechanisms with unlike O–O lengths is unreliable.", "The products' complex is the lowest oxidised form that was found, which may lie further steps beyond the last saddle."], "members": [{"member": "SiH(SiH₃)₂–H", "note": "Oxidation in several steps.", "ωB97M-V": 100.0, "PBE0-D3(BJ)": 83.8, "r²SCAN-D4": 54.8, "LC-ωPBE-D3(BJ)": 125.3, "ωB97M-V in C-PCM": 88.7}, {"member": "Si(SiH₃)₃–H", "note": "Oxidation in one step.", "ωB97M-V": 114.3, "PBE0-D3(BJ)": 95.2, "r²SCAN-D4": 62.5, "LC-ωPBE-D3(BJ)": 144.5, "ωB97M-V in C-PCM": 101.5}], "agreement": {"margin": 4.0, "all methods": {"on_each_member's_sign": {"agree": 2, "disagree": 0}, "on_each_pair's_order": {"agree": 1, "disagree": 0}}, "PBE0-D3(BJ) against ωB97M-V": {"on_each_member's_sign": {"agree": 2, "disagree": 0}, "on_each_pair's_order": {"agree": 1, "disagree": 0}, "mean_difference": -17.6, "mean_absolute_difference_as_percent_of_the_mean_size": 16.5, "mean_absolute_difference_in_changes_between_members_as_percent_of_their_mean_size": 20.3}, "r²SCAN-D4 against ωB97M-V": {"on_each_member's_sign": {"agree": 2, "disagree": 0}, "on_each_pair's_order": {"agree": 1, "disagree": 0}, "mean_difference": -48.5, "mean_absolute_difference_as_percent_of_the_mean_size": 45.3, "mean_absolute_difference_in_changes_between_members_as_percent_of_their_mean_size": 46.2}, "LC-ωPBE-D3(BJ) against ωB97M-V": {"on_each_member's_sign": {"agree": 2, "disagree": 0}, "on_each_pair's_order": {"agree": 1, "disagree": 0}, "mean_difference": 27.8, "mean_absolute_difference_as_percent_of_the_mean_size": 25.9, "mean_absolute_difference_in_changes_between_members_as_percent_of_their_mean_size": 34.3}, "ωB97M-V in C-PCM against ωB97M-V": {"on_each_member's_sign": {"agree": 2, "disagree": 0}, "on_each_pair's_order": {"agree": 1, "disagree": 0}, "mean_difference": -12.0, "mean_absolute_difference_as_percent_of_the_mean_size": 11.2, "mean_absolute_difference_in_changes_between_members_as_percent_of_their_mean_size": 10.5}}}, {"quantity": "the path's highest free energy above the separate reactants at 25 °C, in kJ/mol", "methods_and_checks": ["Each cluster is a free molecule, whose name gives the bond that breaks after a dash, or as atoms 1 and 2 of its SMILES, and one step's rate isn't a film's etch rate. The functionals' values are def2-TZVPD single points by PySCF 2.15.1, in SMD water unless another continuum is named, on B3LYP-D4's structures, which a learned potential proposed, and with B3LYP-D4's vibrations. Any CCSD(T) is Psi4 1.11's DLPNO, with MP2's correction to the basis limit and ωB97M-V's solvation. The separate reactants are the cluster alone, and the etchant with its waters, each at 1 mol/L but for water, which is pure. Every method's barrier is along the path whose top is the lowest found by ωB97M-V, though it may start from a minimum beside that path, and every method's highest free energy is on that same path, which needn't be the lowest by the other methods. These calculations missed their check against measurements. ωB97M-V's barriers are 13 kJ/mol (17%) off on average for molecules in water, and order 49 of 53 clearly different pairs rightly, but its differences are about as far off as the measured ones are large. Against films' etch rates it's 27 kJ/mol (30%) off for Si, Ge and their compounds, and 44 (54%) too low for metals' oxides. It orders only 24 of 35 clear pairs of films rightly, and wrongly makes nitride faster than silica in dilute HF, and Ge slower than Si in H₂O₂.", "In our oxidations by peroxides, ωB97M-V is on average 14 kJ/mol (about 12% of the barrier) above CCSD(T) at 100 highest saddles whose O–O is over 1.7 Å, by up to 49, but on average level with it at 292 shorter ones. So a barrier with a long O–O is probably too high, and its choice between two mechanisms with unlike O–O lengths is unreliable.", "The products' complex is the lowest oxidised form that was found, which may lie further steps beyond the last saddle."], "members": [{"member": "SiH(SiH₃)₂–H", "ωB97M-V": 100.0, "PBE0-D3(BJ)": 83.8, "r²SCAN-D4": 54.8, "LC-ωPBE-D3(BJ)": 125.3, "ωB97M-V in C-PCM": 88.7}, {"member": "Si(SiH₃)₃–H", "ωB97M-V": 114.3, "PBE0-D3(BJ)": 95.2, "r²SCAN-D4": 62.5, "LC-ωPBE-D3(BJ)": 144.5, "ωB97M-V in C-PCM": 101.5}], "agreement": {"margin": 4.0, "all methods": {"on_each_member's_sign": {"agree": 2, "disagree": 0}, "on_each_pair's_order": {"agree": 1, "disagree": 0}}, "PBE0-D3(BJ) against ωB97M-V": {"on_each_member's_sign": {"agree": 2, "disagree": 0}, "on_each_pair's_order": {"agree": 1, "disagree": 0}, "mean_difference": -17.6, "mean_absolute_difference_as_percent_of_the_mean_size": 16.5, "mean_absolute_difference_in_changes_between_members_as_percent_of_their_mean_size": 20.3}, "r²SCAN-D4 against ωB97M-V": {"on_each_member's_sign": {"agree": 2, "disagree": 0}, "on_each_pair's_order": {"agree": 1, "disagree": 0}, "mean_difference": -48.5, "mean_absolute_difference_as_percent_of_the_mean_size": 45.3, "mean_absolute_difference_in_changes_between_members_as_percent_of_their_mean_size": 46.2}, "LC-ωPBE-D3(BJ) against ωB97M-V": {"on_each_member's_sign": {"agree": 2, "disagree": 0}, "on_each_pair's_order": {"agree": 1, "disagree": 0}, "mean_difference": 27.8, "mean_absolute_difference_as_percent_of_the_mean_size": 25.9, "mean_absolute_difference_in_changes_between_members_as_percent_of_their_mean_size": 34.3}, "ωB97M-V in C-PCM against ωB97M-V": {"on_each_member's_sign": {"agree": 2, "disagree": 0}, "on_each_pair's_order": {"agree": 1, "disagree": 0}, "mean_difference": -12.0, "mean_absolute_difference_as_percent_of_the_mean_size": 11.2, "mean_absolute_difference_in_changes_between_members_as_percent_of_their_mean_size": 10.5}}}]}